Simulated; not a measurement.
{"material": "I4/mmm Pa(110) on C2/m Ga₂O₃(100)", "family": "metals on semiconductors and insulators", "design": {"substrate": "Ga2O3", "film": "Pa", "fit": 1}, "method": "One abrupt interface between two stoichiometric slabs in vacuum, at 0 K, with the film strained to the substrate. Indices are on the axes of each space group's standard setting. Each crystal was relaxed beforehand in r²SCAN+rVV10 in VASP. The learned potential PET-MAD ranked its faces and endings, and with D3 chose the arrangement, and but for magnetic metals and some other magnets set the film's thinning and inner displacements and each slab's far face, which DFT holds as they are. r²SCAN+rVV10 in our DFT code (PAW, 480 eV, dipole correction) relaxed up to 6 Å on each side of the interface, and the same atoms of each slab alone, for up to three pairs of endings. The values are those of the pair with the highest work of separation less the cost of its two cuts, which is the potential's less what the bare slabs gain in DFT. Band edges are those of the unstrained bulk crystals in HSE06, plus any spin–orbit shift from r²SCAN in VASP, lined up by the atoms' potentials in each slab's middle, and followed to the interface along any field there.", "check_against_measurements": {"summary": "The barriers were compared with published measurements on 249 pairs, whatever face was measured and with a pair's two barriers related by its measured gap, and were 0.45 eV off for electrons and 0.53 for holes (root mean square), with the largest misses on wide gaps. Their differences between two substrates under one metal beat predicting none, though for electrons only narrowly without the gaps of over 5 eV, but those between two metals on one substrate didn't: they were 0.44 eV off against 0.38, though 70% of those measured at 0.2 eV or more had the right sign. The works were compared with those of 62 pairs, mostly from liquid drops on ceramics or glass and then raised by 28% (the median by which the solid metals' calculated surface energies exceed their liquids' measured surface tensions), and were 0.76 J/m² too high on average, most of all on nitrides, SiC and diamond, and their differences were worse than predicting none (1.04 against 0.54 J/m²). The dipole is unchecked. Where two metals' barriers were calculated to differ by 0.65 eV or more, the measured difference was typically a third of that, so a ranking of metals is the calculation's, and may not hold in real contacts. The 25 electron barriers that were calculated at 0.6 eV or less, with 1.5 eV or more for holes, were 0.5 eV too low on average. About a fifth of the library was added after this comparison: most of its magnets, ordered alloys and semimetals, every crystal of over 24 atoms, and those with Pr, Nd or a noble gas. Eleven electron barriers with those metals, seven of them Cr's, were then 0.77 eV off, or 0.43 without Cr on BN, which was 2.2 eV too low. Three more were stopped unfinished.", "properties": {"electron barrier": {"bar": "missed, with an error in a change of substrate of 0.63 eV, against a bar of 0.40 and 1.31 for predicting no change", "least_change_taken_as_resolved": "0.65 eV"}, "hole barrier": {"bar": "missed, with an error in a change of substrate of 0.80 eV, against a bar of 0.40 and 1.71 for predicting no change", "least_change_taken_as_resolved": "0.8 eV"}}, "failed": {"a barrier's change between two metals on one substrate": "an error of 0.44 eV, against a bar of 0.40 and 0.38 for predicting no change", "work of separation": "an error in a change of 1.04 J/m², against a bar of 0.45 and 0.54 for predicting no change"}}, "known_limit": "Against measurements of liquid metals on crystals with a gap, this method's works of separation did worse than predicting no change. They are those of ideal, clean faces, and can be many times the measured ones, above all on diamond, SiC and nitrides. Our DFT code often warns that a k-mesh, which is shifted off Γ, lacks the crystal's symmetry. For 107 bulk crystals with that warning, the HSE06 gaps were within 0.1 eV of VASP's. Its effect on the slabs is untested.", "warnings": ["Nothing tests how far the two crystals would react in time, or whether this interface could be grown. Other faces, endings or oxygen contents can give very different values."], "caution": "Some of these results are doubtful; see the notes after them.", "substrate": {"formula": "Ga2O3", "space_group": "C2/m", "lattice_lengths_A": [12.235, 3.04, 5.807], "face": "(100)", "cells_in_the_ending": 1, "outer_planes_before_relaxing": "GaO₂, Ga at 1.0 Å, O₂ at 2.1 Å", "on_the_relaxed_bare_face": "each element's outermost atom lies at a depth of 0.0 Å for O and 0.3 Å for Ga", "hse06_gap_eV": 4.17, "r2scan_rvv10_gap_without_spin_orbit_coupling_eV": 2.97, "spin_orbit_coupling_included": true, "bare_ionisation_energy_eV": 8.14, "bare_electron_affinity_eV": 3.97}, "film": {"formula": "Pa", "space_group": "I4/mmm", "lattice_lengths_A": [3.911, 3.911, 3.18], "face": "(110)", "cells_in_the_ending": 1, "outer_planes_before_relaxing": "Pa, Pa at 2.8 Å", "note": "The lattice lengths are the unstrained crystal's, and the bare levels the strained film's.", "bare_work_function_eV": 3.69}, "fit": "2 cells of Pa(110) on 1 of Ga₂O₃(100), with [001] along [010], in 17.7 Å² and 50 atoms; the film is strained by +5.0% and −4.4% in the plane and +0.2% along its normal", "values": {"electron_barrier_eV": -0.03, "hole_barrier_eV": 4.2, "work_of_separation_J_per_m2": 1.81, "shortest_distance_across_A": 2.43, "interface_dipole_eV": -0.25}, "standard_errors": {"electron_barrier_eV": 0.2, "hole_barrier_eV": 0.2, "interface_dipole_eV": 0.2}, "definitions": {"electron_barrier_eV": "The substrate's conduction edge less the Fermi level.", "hole_barrier_eV": "The Fermi level less the substrate's valence edge.", "work_of_separation_J_per_m2": "The energy to part the interface into two relaxed slabs, with the film still strained.", "shortest_distance_across_A": "The shortest distance between an atom of the substrate and one of the film.", "interface_dipole_eV": "How far joining raises the film's levels against the substrate's, from where a common vacuum level puts them.", "standard_errors": "Rough allowances for tied endings, a field in a slab, charge in r²SCAN's bands or a semimetal's gap on the k-mesh. They aren't statistical, and leave out the method's own error."}, "search": ["the learned potential PET-MAD, with D3's dispersion, relaxed 32 placings, and has a work of separation of 2.16 J/m² for this one", "Ga₂O₃ ends, before relaxing and in one cell of its face, in GaO₂, Ga at 1.0 Å, O₂ at 2.1 Å"], "other_endings": [], "bonding": "shortest distance across 2.43 Å (Pa–O, the film's atom first); contacts within 1.17 times their covalent radii and 0.7 Å of both atoms' shortest: Pa–O 17.0 per nm² at 2.43–2.83 Å, Pa–Ga 5.7 per nm² at 3.02 Å", "structure": {"cell_A": [[3.04, 0.0, 0.0], [0.0, 5.807, 0.0], [0.0, 0.0, 50.4]], "symbols": "O O Ga Ga O O Ga Ga O O O O Ga Ga O O Ga Ga O O O O Ga Ga O O Ga Ga O O O O Ga Ga O O Ga Ga O O Pa Pa Pa Pa Pa Pa Pa Pa Pa Pa", "substrate_atoms": 40, "positions_from_the_learned_potential_A": [[1.52, 1.22, 7.5], [1.52, 4.52, 7.52], [3.04, 5.78, 7.78], [1.52, 2.87, 8.38], [3.04, 2.85, 9.44], [3.04, 5.8, 9.67], [1.52, 5.77, 10.68], [3.04, 2.96, 11.39], [1.52, 4.15, 11.52], [1.52, 1.57, 11.59], [0.0, 2.75, 13.41], [3.04, 0.14, 13.5], [1.52, 1.35, 13.58], [0.0, 4.34, 14.39], [1.52, 4.3, 15.43], [1.52, 1.48, 15.51], [0.0, 1.44, 16.55], [1.52, 4.43, 17.36], [0.0, 5.64, 17.44], [0.0, 3.03, 17.53], [1.52, 4.21, 19.35], [1.52, 1.6, 19.44], [0.0, 2.81, 19.52], [1.52, 5.8, 20.33], [0.0, 5.76, 21.37], [0.0, 2.94, 21.45], [1.52, 2.9, 22.49], [3.04, 0.08, 23.3], [1.52, 1.29, 23.38], [1.52, 4.49, 23.47], [3.04, 5.65, 25.34], [3.04, 3.03, 25.41], [1.52, 4.24, 25.41], [3.04, 1.43, 26.29], [1.52, 1.44, 27.4], [1.52, 4.36, 27.35], [3.04, 4.29, 28.34], [1.5, 1.27, 29.31], [0.04, 2.98, 29.6], [3.03, 0.03, 29.36], [0.21, 0.27, 42.9], [1.41, 0.25, 40.25], [0.22, 0.1, 37.49], [1.35, 0.25, 34.78], [1.39, 3.07, 31.62], [1.73, 3.18, 42.9], [2.93, 3.15, 40.25], [1.74, 3.0, 37.49], [2.72, 3.19, 34.77], [3.02, 0.06, 31.8]], "relaxed_positions_A": [[1.52, 1.22, 7.5], [1.52, 4.52, 7.52], [3.04, 5.78, 7.78], [1.52, 2.87, 8.38], [3.04, 2.85, 9.44], [3.04, 5.8, 9.67], [1.52, 5.77, 10.68], [3.04, 2.96, 11.39], [1.52, 4.15, 11.52], [1.52, 1.57, 11.59], [0.0, 2.75, 13.41], [3.04, 0.14, 13.5], [1.52, 1.35, 13.58], [0.0, 4.34, 14.39], [1.52, 4.3, 15.43], [1.52, 1.48, 15.51], [0.0, 1.44, 16.55], [1.52, 4.43, 17.36], [0.0, 5.64, 17.44], [0.0, 3.03, 17.53], [1.52, 4.21, 19.35], [1.52, 1.6, 19.44], [0.0, 2.81, 19.52], [1.52, 5.8, 20.33], [0.0, 5.76, 21.37], [0.0, 2.94, 21.45], [1.52, 2.9, 22.49], [3.04, 0.08, 23.3], [1.52, 1.29, 23.38], [1.52, 4.49, 23.47], [3.04, 5.67, 25.3], [3.04, 3.03, 25.38], [1.52, 4.24, 25.43], [3.04, 1.44, 26.3], [1.52, 1.44, 27.36], [1.52, 4.37, 27.34], [3.04, 4.31, 28.36], [1.52, 1.4, 29.3], [0.0, 2.83, 29.45], [3.04, 0.05, 29.36], [-0.03, 0.38, 42.65], [1.17, 0.35, 40.0], [-0.02, 0.2, 37.24], [1.51, 0.23, 34.5], [1.52, 3.08, 31.81], [1.49, 3.28, 42.65], [2.69, 3.26, 40.0], [1.5, 3.11, 37.24], [3.02, 3.13, 34.56], [3.03, 0.14, 31.78]], "largest_force_eV_per_A": 0.063}, "notes_on_the_results": {"warnings": ["The Fermi level has reached r²SCAN's own conduction band, whose carriers hold it back, so the barriers are less sure. The edges are read just behind the relaxed atoms.", "A negative barrier's size isn't reliable, since the edges were corrected after the charge had settled, and the k-mesh misses the band's extremum. It means that there is little or no barrier, and that the other is about the gap."]}, "run_times": ["structure search with the learned potential PET-MAD and D3 (50 atoms): 164 s on 16 vCPUs (AMD EPYC).", "r²SCAN+rVV10 potentials and edges of a bulk crystal in our DFT code (10 atoms): 6 s on 16 vCPUs (AMD EPYC).", "HSE06 band edges of a bulk crystal in our DFT code (10 atoms): 10 s on 16 vCPUs (AMD EPYC).", "r²SCAN+rVV10 relaxation of a slab in our DFT code, 3 runs (10 to 50 atoms): 160 to 3,904 s each on 16 vCPUs (AMD EPYC).", "r²SCAN+rVV10 single point of a slab in our DFT code, 2 runs (10 to 50 atoms): 55 to 324 s each on 16 vCPUs (AMD EPYC).", "r²SCAN+rVV10 relaxation of a slab in our DFT code (40 atoms): 70 s on 16 vCPUs (Intel Xeon).", "r²SCAN+rVV10 single point of a slab in our DFT code (40 atoms): 60 s on 16 vCPUs (AMD EPYC)."]}